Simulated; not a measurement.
{"formula": "KBa2ReN4", "space_group": "P2_1", "property": "band gap", "method": {"name": "HSE06, without phonons or spin–orbit coupling, but for the values that name the coupling", "program": "dft", "known_error": "In our tests on 150 semiconductors to which it gave 1 to 4 eV, HSE06 missed the measured gap by 0.3 eV on average, and was up to about 1 eV too narrow in ionic ones."}, "notes": ["HSE06's band edges were sought on its k-mesh, at points where the ground state's bands lie at or near their edges, and where its own levels pointed to a narrower gap. So a place that symmetry doesn't fix is usually taken from those bands, and is only rough.", "The change that spin–orbit coupling makes to the gap is from HSE06 made self-consistent with it.", "Coordinates of k are in the reciprocal axes of the conventional cell."], "values": {"band_gap_eV": 3.65, "gap_type": "indirect, but nearly direct", "valence_top_at": "near k = (0.22, 0, −0.11)", "conduction_bottom_at": "Γ", "least_direct_gap_eV": 3.66, "least_direct_gap_at": "Γ", "band_gap_with_spin_orbit_eV": 3.64, "least_direct_gap_with_spin_orbit_eV": 3.66}, "structure": {"cell": {"a": 6.365, "b": 6.202, "c": 8.169, "beta": 97.92}, "sites": [["K", "2a", 0.2196, 0, 0.197], ["Ba", "2a", 0.2656, 0.4557, 0.4911], ["Ba", "2a", 0.287, 0.5218, 0.9922], ["Re", "2a", 0.2594, 0.981, 0.7242], ["N", "2a", 0.0441, 0.919, 0.8429], ["N", "2a", 0.1562, 0.0096, 0.5086], ["N", "2a", 0.4039, 0.2294, 0.7885], ["N", "2a", 0.4529, 0.7649, 0.7544]], "relaxed_in": "r²SCAN", "starting_structure": "a guess, made by putting other elements into another crystal's structure, and relaxing or resizing it with learned potentials"}, "ground_state": {"method": "r²SCAN", "program": "dft", "energy_above_hull_meV_per_atom": 0, "band_gap_eV": 2.99, "band_gap_with_spin_orbit_eV": 2.99, "magnetic_order": "none"}, "notes_on_the_results": {"notes": ["At their nearest, the two edges' k-points lie 0.22 Å⁻¹ apart."]}, "run_times": {"this_property": ["HSE06 single point with band energies, 2 runs (16 atoms): 17 s (12 k-points, bands at 1 k-point) and 25 s (36 k-points, bands at 10 k-points) on 16 vCPUs.", "HSE06+SOC single point with band energies (16 atoms, 12 k-points, bands at 1 k-point): 1.8 min on 16 vCPUs (Intel Xeon).", "Together these used 41 vCPU-minutes."]}}